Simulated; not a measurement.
{"formula": "Ba5In2As", "space_group": "I4/mcm", "property": "magnetic ground state among collinear orders", "method": {"name": "r²SCAN", "program": "dft", "known_error": "On metals with no moment on V to Ni or in an f shell in our tests, it told rightly whether a magnet has a net moment or is an antiferromagnet in 4 of 7, gave moments to 7 of 18 that have no magnetic order, and made weak magnets' moments several times too large. Its competing phases and elements may have used any of our builds. Put on one zero, their energies agreed within 0.13 meV per atom in nine of ten, but about one magnetic run in fifty ended in another state."}, "notes": ["The moments are spins alone, and a site's is that within a sphere whose radius is about 0.4 of its atom's shortest bond.", "A label such as Ba2 counts that element's sites, in the structure's order.", "The polarisation is averaged over about 0.1 eV."], "caution": "Some of these results are doubtful; see the notes after them.", "values": {"magnetic_order": "ferromagnetic", "kind_of_order_is_decided_in_this_method": false, "net_moment_μB_per_formula_unit": 0.33, "magnetisation_T": 0.012, "site_moments_μB": {"Ba2": 0.03}, "spin_polarisation_at_fermi_level_percent": 51, "list_of_orders": [{"order": "parallel spins", "energy_meV_per_magnetic_atom": -1.1}, {"order": "no moments", "energy_meV_per_magnetic_atom": 10.3}]}, "structure": {"cell": {"a": 8.843, "c": 16.882}, "sites": [["Ba", "4c", 0, 0, 0], ["Ba", "16l", 0.1764, 0.6764, 0.1519], ["In", "8h", 0.3852, 0.8852, 0], ["As", "4a", 0, 0, 0.25]], "relaxed_in": "r²SCAN", "starting_structure": "a guess, made by putting other elements into a known structure and scaling its cell"}, "ground_state": {"method": "r²SCAN", "program": "dft", "energy_above_hull_meV_per_atom": 70}, "notes_on_the_results": {"notes": ["By their coarse meshes of k-points, the list's energies can be several meV off.", "The magnetic order is undecided, since the lowest states are too close to rank with confidence. One of them has a net moment of 1.2 μB per formula unit, and the values are for another. DFT often gives a metal weak moments that the real one lacks, so this one's may not be real.", "This is the lowest state found from seven collinear starts. The list's distances and energies, per magnetic atom, are from rougher runs with fewer k-points, on the structure relaxed from parallel spins. With the two compared states relaxed and with the full k-points, the best other state lies 10.8 meV per magnetic atom higher. The atoms that count as magnetic here are 4/5 of the Ba and all of the In."]}}